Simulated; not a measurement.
{"material": "Pm-3m Rb₃AuO(110) on F-43m CdSe(110)", "family": "junctions of semiconductors and insulators", "design": {"substrate": "CdSe F-43m", "film": "Rb3AuO", "fit": 1}, "method": "One abrupt interface between two stoichiometric slabs in vacuum, at 0 K, with the film strained to the substrate. Indices are on the axes of each space group's standard setting. Each crystal was relaxed beforehand in r²SCAN+rVV10 in VASP. The learned potential PET-MAD ranked its faces and endings, and with D3 chose the arrangement, and but for magnetic metals and some other magnets set the film's thinning and inner displacements and each slab's far face, which DFT holds as they are. r²SCAN+rVV10 in our DFT code (PAW, 480 eV, dipole correction) relaxed up to 6 Å on each side of the interface, and the same atoms of each slab alone, for up to three pairs of endings. The values are those of the pair with the highest work of separation less the cost of its two cuts, which is the potential's less what the bare slabs gain in DFT. Band edges are those of the unstrained bulk crystals in HSE06, plus any spin–orbit shift from r²SCAN in VASP, lined up by the atoms' potentials in each slab's middle, and followed to the interface along any field there.", "check_against_measurements": {"summary": "The valence offsets were compared with published measurements on 103 pairs, whatever face was measured, and the conduction offsets on 40, many of them derived from measured gaps. They were 0.91 and 0.93 eV off (root mean square). Half of the valence offsets were within 0.38 eV, but 19 missed by over 1 eV, and the worst by 3.9 eV. Sorted afterwards, those with a face that is said to be made neutral by a partly filled plane, or with a warning of a field, did no better than predicting no change, and those with a gap of over 6 eV were about 1.2 eV off. The work and the dipole are unchecked. About a fifth of the library was added after this comparison: most of its magnets, ordered alloys and semimetals, every crystal of over 24 atoms, and those with Pr, Nd or a noble gas.", "properties": {"valence offset": {"bar": "missed, with a mean error in a change of 0.92 eV, against a bar of 0.35 and 1.76 for predicting no change", "least_change_taken_as_resolved": "0.95 eV"}, "conduction offset": {"bar": "missed, with a mean error in a change of 0.70 eV, against a bar of 0.35 and 1.42 for predicting no change", "least_change_taken_as_resolved": "0.95 eV"}}}, "known_limit": "Our DFT code often warns that a k-mesh, which is shifted off Γ, lacks the crystal's symmetry. For 107 bulk crystals with that warning, the HSE06 gaps were within 0.1 eV of VASP's. Its effect on the slabs is untested.", "warnings": ["Nothing tests how far the two crystals would react in time, or whether this interface could be grown. Other faces, endings or oxygen contents can give very different values."], "caution": "Some of these results are doubtful; see the notes after them.", "substrate": {"formula": "CdSe", "space_group": "F-43m", "lattice_lengths_A": [6.111, 6.111, 6.111], "face": "(110)", "cells_in_the_ending": 1, "outer_planes_before_relaxing": "CdSe, CdSe at 2.2 Å", "on_the_relaxed_bare_face": "each element's outermost atom lies at a depth of 0.0 Å for Se and 0.7 Å for Cd", "hse06_gap_eV": 1.39, "r2scan_rvv10_gap_without_spin_orbit_coupling_eV": 1.01, "spin_orbit_coupling_included": true, "bare_ionisation_energy_eV": 6.18, "bare_electron_affinity_eV": 4.79}, "film": {"formula": "Rb3AuO", "space_group": "Pm-3m", "lattice_lengths_A": [5.462, 5.462, 5.462], "face": "(110)", "cells_in_the_ending": 1, "outer_planes_before_relaxing": "Rb, RbAuO at 1.9 Å (the cut goes through a plane of Rb₂, and leaves it partly filled, with Rb)", "on_the_relaxed_bare_face": "each element's outermost atom lies at a depth of 0.0 Å for Rb, 1.3 Å for O and 1.8 Å for Au", "note": "The lattice lengths are the unstrained crystal's, and the bare levels the strained film's.", "hse06_gap_eV": 0.97, "r2scan_rvv10_gap_without_spin_orbit_coupling_eV": 0.21, "spin_orbit_coupling_included": true, "bare_ionisation_energy_eV": 1.75, "bare_electron_affinity_eV": 0.77}, "fit": "2 cells of Rb₃AuO(110) on 3 of CdSe(110), with [1-10] along [1-1-2], in 79.2 Å² and 126 atoms; the film is strained by −3.1% and −3.1% in the plane and +2.7% along its normal", "values": {"valence_offset_eV": 1.38, "conduction_offset_eV": 0.96, "work_of_separation_J_per_m2": 0.32, "shortest_distance_across_A": 3.39, "interface_dipole_eV": -3.06, "alignment": "staggered (type II), with the lower conduction edge in CdSe and the higher valence edge in Rb₃AuO"}, "standard_errors": {"valence_offset_eV": 0.2, "conduction_offset_eV": 0.2, "interface_dipole_eV": 0.2}, "definitions": {"valence_offset_eV": "The film's valence edge less the substrate's.", "conduction_offset_eV": "The film's conduction edge less the substrate's.", "work_of_separation_J_per_m2": "The energy to part the interface into two relaxed slabs, with the film still strained.", "shortest_distance_across_A": "The shortest distance between an atom of the substrate and one of the film.", "interface_dipole_eV": "How far joining raises the film's levels against the substrate's, from where a common vacuum level puts them.", "standard_errors": "Rough allowances for tied endings, a field in a slab, charge in r²SCAN's bands or a semimetal's gap on the k-mesh. They aren't statistical, and leave out the method's own error."}, "search": ["the learned potential PET-MAD, with D3's dispersion, relaxed 32 placings, and has a work of separation of 0.42 J/m² for this one", "CdSe ends, before relaxing and in one cell of its face, in CdSe, CdSe at 2.2 Å", "Rb₃AuO ends, before relaxing and in one cell of its face, in Rb, RbAuO at 1.9 Å (the cut goes through a plane of Rb₂, and leaves it partly filled, with Rb)"], "other_endings": [], "bonding": "shortest distance across 3.39 Å (Rb–Se, the film's atom first); contacts within 1.17 times their covalent radii and 0.7 Å of both atoms' shortest: Rb–Se 7.6 per nm² at 3.39–3.84 Å, Rb–Cd 3.8 per nm² at 3.70–4.20 Å", "structure": {"cell_A": [[4.321, 6.111, 0.0], [-8.642, 6.111, 0.0], [0.0, 0.0, 60.48]], "symbols": "Cd Se Cd Se Cd Se Cd Se Cd Se Cd Se Cd Se Cd Se Cd Se Cd Se Cd Se Cd Se Cd Se Cd Se Cd Se Cd Se Cd Se Cd Se Cd Se Cd Se Cd Se Cd Se Cd Se Cd Se Cd Se Cd Se Cd Se Cd Se Cd Se Cd Se Cd Se Cd Se Cd Se Rb Rb Au O Rb Rb Rb Au O Rb Rb Rb Au O Rb Rb Rb Au O Rb Rb Rb Au O Rb Rb Rb Au O Rb Rb Rb Au O Rb Rb Rb Au O Rb Rb Rb Au O Rb Rb Rb Au O Rb Rb Rb Au O Rb Rb Rb Au O Rb", "substrate_atoms": 66, "positions_from_the_learned_potential_A": [[-4.32, 6.59, 7.37], [-2.15, 7.8, 6.64], [-2.16, 9.18, 8.86], [-4.32, 10.71, 9.03], [-4.32, 6.15, 11.19], [-2.16, 7.68, 11.1], [-2.16, 9.17, 13.29], [-4.32, 10.69, 13.29], [-4.32, 6.11, 15.46], [-2.16, 7.64, 15.46], [-2.16, 9.17, 17.62], [-4.32, 10.69, 17.62], [-4.32, 6.11, 19.78], [-2.16, 7.64, 19.78], [-2.16, 9.17, 21.94], [-4.32, 10.69, 21.94], [-4.31, 6.19, 23.97], [-2.15, 7.68, 24.15], [-2.17, 9.24, 26.28], [-4.33, 10.76, 26.22], [-4.28, 6.63, 27.67], [-2.15, 7.85, 28.54], [0.0, 0.48, 7.37], [-6.48, 7.8, 6.64], [2.17, 3.07, 8.86], [0.0, 4.6, 9.03], [0.01, 0.04, 11.19], [-6.48, 7.68, 11.1], [2.16, 3.06, 13.29], [-0.0, 4.58, 13.29], [0.0, 0.0, 15.46], [-6.48, 7.64, 15.46], [2.16, 3.06, 17.62], [-0.0, 4.58, 17.62], [-0.0, 0.0, 19.78], [-6.48, 7.64, 19.78], [2.16, 3.06, 21.94], [-0.0, 4.58, 21.94], [0.0, 0.05, 24.0], [-6.48, 7.69, 24.17], [2.17, 3.11, 26.33], [0.02, 4.65, 26.27], [0.0, 0.54, 27.82], [-6.44, 7.79, 28.6], [0.0, 6.59, 7.37], [-2.15, 1.69, 6.64], [-2.16, 3.07, 8.86], [-4.32, 4.6, 9.03], [0.01, 6.15, 11.19], [-2.16, 1.57, 11.1], [-2.16, 3.06, 13.29], [-4.32, 4.58, 13.29], [0.0, 6.11, 15.46], [2.16, 7.64, 15.46], [-2.16, 3.06, 17.62], [-4.32, 4.58, 17.62], [0.0, 6.11, 19.78], [-2.16, 1.53, 19.78], [-2.16, 3.06, 21.94], [-4.32, 4.58, 21.94], [0.02, 6.14, 24.02], [-2.15, 1.58, 24.17], [-2.13, 3.1, 26.34], [-4.31, 4.6, 26.14], [0.06, 6.71, 27.82], [-2.12, 1.78, 28.66], [2.53, 7.19, 53.84], [-5.55, 9.52, 52.72], [-7.59, 6.65, 51.99], [1.31, 5.48, 52.46], [0.09, 3.75, 50.54], [2.17, 6.69, 50.16], [-7.41, 6.88, 48.41], [-5.25, 9.94, 48.41], [-0.93, 2.3, 48.41], [2.31, 6.88, 46.43], [0.15, 3.83, 46.43], [-5.25, 9.94, 44.45], [-7.41, 6.88, 44.45], [1.23, 5.36, 44.45], [0.15, 3.83, 42.46], [2.31, 6.88, 42.46], [-7.41, 6.88, 40.48], [-5.25, 9.94, 40.48], [-0.93, 2.3, 40.48], [2.31, 6.88, 38.5], [0.15, 3.83, 38.5], [-5.25, 9.94, 36.52], [-7.41, 6.88, 36.52], [1.23, 5.36, 36.52], [0.01, 3.7, 34.62], [2.23, 6.84, 34.31], [-7.69, 6.47, 31.97], [-5.49, 9.82, 32.99], [-0.86, 2.4, 32.45], [0.24, 3.96, 30.74], [-1.79, 10.25, 53.84], [-1.23, 6.47, 52.72], [-3.27, 3.6, 51.99], [-3.01, 8.53, 52.46], [-4.23, 6.81, 50.54], [-2.15, 9.74, 50.16], [-3.09, 3.83, 48.41], [-0.93, 6.88, 48.41], [-5.25, 5.36, 48.41], [-2.01, 9.94, 46.43], [-4.17, 6.88, 46.43], [-0.93, 6.88, 44.45], [-3.09, 3.83, 44.45], [-3.09, 8.41, 44.45], [-4.17, 6.88, 42.46], [-2.01, 9.94, 42.46], [-3.09, 3.83, 40.48], [-0.93, 6.88, 40.48], [-5.25, 5.36, 40.48], [-2.01, 9.94, 38.5], [-4.17, 6.88, 38.5], [-0.93, 6.88, 36.52], [-3.09, 3.83, 36.52], [-3.09, 8.41, 36.52], [-4.31, 6.65, 34.74], [-2.1, 9.81, 34.3], [-3.43, 3.37, 31.83], [-1.05, 6.63, 32.92], [-5.2, 5.41, 32.53], [-4.0, 7.36, 31.32]], "relaxed_positions_A": [[-4.32, 6.59, 7.37], [-2.15, 7.8, 6.64], [-2.16, 9.18, 8.86], [-4.32, 10.71, 9.03], [-4.32, 6.15, 11.19], [-2.16, 7.68, 11.1], [-2.16, 9.17, 13.29], [-4.32, 10.69, 13.29], [-4.32, 6.11, 15.46], [-2.16, 7.64, 15.46], [-2.16, 9.17, 17.62], [-4.32, 10.69, 17.62], [-4.32, 6.11, 19.78], [-2.16, 7.64, 19.78], [-2.16, 9.17, 21.94], [-4.32, 10.69, 21.94], [-4.32, 6.18, 24.0], [-2.14, 7.68, 24.14], [-2.16, 9.23, 26.31], [-4.32, 10.76, 26.22], [-4.28, 6.62, 27.72], [-2.14, 7.85, 28.56], [0.0, 0.48, 7.37], [-6.48, 7.8, 6.64], [2.17, 3.07, 8.86], [0.0, 4.6, 9.03], [0.01, 0.04, 11.19], [-6.48, 7.68, 11.1], [2.16, 3.06, 13.29], [0.0, 4.58, 13.29], [0.0, 0.0, 15.46], [-6.48, 7.64, 15.46], [2.16, 3.06, 17.62], [0.0, 4.58, 17.62], [0.0, 0.0, 19.78], [-6.48, 7.64, 19.78], [2.16, 3.06, 21.94], [0.0, 4.58, 21.94], [0.0, 0.06, 24.02], [-6.48, 7.7, 24.16], [2.17, 3.11, 26.36], [0.02, 4.64, 26.27], [0.01, 0.52, 27.86], [-6.43, 7.8, 28.62], [0.0, 6.59, 7.37], [-2.15, 1.69, 6.64], [-2.16, 3.07, 8.86], [-4.32, 4.6, 9.03], [0.01, 6.15, 11.19], [-2.16, 1.57, 11.1], [-2.16, 3.06, 13.29], [-4.32, 4.58, 13.29], [0.0, 6.11, 15.46], [2.16, 7.64, 15.46], [-2.16, 3.06, 17.62], [-4.32, 4.58, 17.62], [0.0, 6.11, 19.78], [-2.16, 1.53, 19.78], [-2.16, 3.06, 21.94], [-4.32, 4.58, 21.94], [0.02, 6.15, 24.04], [-2.15, 1.59, 24.16], [-2.13, 3.08, 26.37], [-4.3, 4.59, 26.15], [0.07, 6.7, 27.85], [-2.1, 1.77, 28.69], [2.52, 7.2, 53.82], [-5.55, 9.53, 52.71], [-7.59, 6.66, 51.97], [1.31, 5.49, 52.44], [0.08, 3.76, 50.52], [2.16, 6.7, 50.14], [-7.42, 6.89, 48.39], [-5.26, 9.95, 48.39], [-0.94, 2.31, 48.39], [2.3, 6.89, 46.41], [0.14, 3.84, 46.41], [-5.26, 9.95, 44.43], [-7.42, 6.89, 44.43], [1.22, 5.37, 44.43], [0.14, 3.84, 42.44], [2.3, 6.89, 42.44], [-7.42, 6.89, 40.46], [-5.26, 9.95, 40.46], [-0.94, 2.31, 40.46], [2.3, 6.89, 38.48], [0.14, 3.84, 38.48], [-5.26, 9.95, 36.5], [-7.42, 6.89, 36.5], [1.22, 5.37, 36.5], [0.0, 3.7, 34.61], [2.21, 6.84, 34.28], [-7.71, 6.45, 31.95], [-5.5, 9.84, 33.0], [-0.87, 2.4, 32.46], [0.24, 3.97, 30.79], [-1.8, 10.26, 53.82], [-1.23, 6.48, 52.71], [-3.27, 3.61, 51.97], [-3.01, 8.54, 52.44], [-4.24, 6.82, 50.52], [-2.16, 9.75, 50.14], [-3.1, 3.84, 48.39], [-0.94, 6.89, 48.39], [-5.26, 5.37, 48.39], [-2.02, 9.95, 46.41], [-4.18, 6.89, 46.41], [-0.94, 6.89, 44.43], [-3.1, 3.84, 44.43], [-3.1, 8.42, 44.43], [-4.18, 6.89, 42.44], [-2.02, 9.95, 42.44], [-3.1, 3.84, 40.46], [-0.94, 6.89, 40.46], [-5.26, 5.37, 40.46], [-2.02, 9.95, 38.48], [-4.18, 6.89, 38.48], [-0.94, 6.89, 36.5], [-3.1, 3.84, 36.5], [-3.1, 8.42, 36.5], [-4.32, 6.64, 34.75], [-2.1, 9.81, 34.27], [-3.45, 3.37, 31.82], [-1.06, 6.63, 32.92], [-5.2, 5.41, 32.54], [-4.02, 7.36, 31.33]], "largest_force_eV_per_A": 0.035}, "notes_on_the_results": {"warnings": ["Rb₃AuO's bare levels, and so the dipole, are those of its partly filled plane, and may be far from a real surface's. So may the line-up, where the crystals hardly bond.", "In r²SCAN's narrower gaps the two crystals' bands overlap, so charge that passes between them may make the offsets too small."]}, "run_times": ["structure search with the learned potential PET-MAD and D3 (126 atoms): 207 s on 16 vCPUs (AMD EPYC).", "r²SCAN+rVV10 potentials and edges of a bulk crystal in our DFT code, 2 runs (2 to 5 atoms): 6 to 10 s each on 16 vCPUs (Intel Xeon).", "HSE06 band edges of a bulk crystal in our DFT code, 2 runs (2 to 5 atoms): 9 to 11 s each on 16 vCPUs (AMD EPYC, Intel Xeon).", "r²SCAN+rVV10 relaxation of a slab in our DFT code, 2 runs (66 to 126 atoms): 51 to 315 s each on 16 vCPUs (Intel Xeon).", "r²SCAN+rVV10 single point of a slab in our DFT code, 2 runs (66 to 126 atoms): 113 to 352 s each on 16 vCPUs (Intel Xeon).", "r²SCAN+rVV10 relaxation of a slab in our DFT code (60 atoms): 362 s on 16 vCPUs (Intel Xeon).", "r²SCAN+rVV10 single point of a slab in our DFT code (60 atoms): 201 s on 16 vCPUs (Intel Xeon)."]}